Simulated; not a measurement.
{"formula": "LaAu3Al2", "space_group": "Cmmm", "property": "Bader charges", "method": {"name": "r²SCAN, with Bader's analysis of the density", "program": "our DFT code", "known_error": "In our tests on over 100 crystals, our DFT code's and VASP's mean charges of an element differed by 0.01 e in the median, and by about 0.3 e at most, in perchlorates, where our DFT code's match a calculation with all the electrons."}, "notes": ["Sites are numbered by element in the order of the structure's list, and are given only where an element's atoms differ by 0.05 e or more.", "A Bader charge is not an oxidation state: in a salt it's usually smaller, and in an alloy it also counts how the atoms share the space.", "Our own script averages the atoms' charges, and gives any maximum of the density on a bond between two like atoms of a non-metal or metalloid to those atoms.", "Electrons between the atoms, as in an electride, count as an atom's unless the density has a maximum there.", "The values leave out spin–orbit coupling."], "caution": "The crystal's structure or ground state is in some doubt; see the notes after the results.", "structure": {"cell": {"a": 5.449, "b": 9.869, "c": 4.439}, "sites": [["La", "2a", 0, 0, 0], ["Au", "2c", 0.5, 0, 0.5], ["Au", "4i", 0, 0.3177, 0], ["Al", "4f", 0.25, 0.25, 0.5]], "relaxed_in": "r²SCAN", "starting_structure": "a guess, made by putting other elements into another crystal's structure, and relaxing or resizing it with learned potentials"}, "values": {"mean_charges_e": {"La": 1.64, "Au": -1.38, "Al": 1.25}, "charges_of_unlike_sites_e": {"Au1": -1.18, "Au2": -1.48}, "mean_basin_volumes_Å3": {"La": 21.8, "Au": 24.9, "Al": 11.4}}, "ground_state": {"method": "r²SCAN", "program": "our DFT code", "energy_above_hull_meV_per_atom": 58, "magnetic_order": "none"}, "notes_on_the_results": {"notes": ["The remaining notes are on the crystal's structure and ground state.", "The crystal lies 58 meV per atom above another structure of this formula, one built by analogy with a form of SrAu₃Al₂, in space group Pnma."]}, "run_times": {"this_property": ["Our DFT code, r²SCAN single point with Bader charges (6 atoms, 768 k-points): 31 s on 4 vCPUs (Intel Xeon)."]}}